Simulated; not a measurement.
{"formula": "Ni4GaSn", "space_group": "Pmc2_1", "property": "orbital make-up of the electronic states", "method": {"name": "r²SCAN, with Löwdin's projections of the states", "program": "our DFT code", "known_error": "In our tests on 61 crystals, our DFT code and VASP agreed within 0.05 eV on a centre and 1 point on a share nine times in ten, but another choice of orbitals often changes a share by 10 to 60% of itself, and typically moves a centre by 0.1 eV, or by 0.3 for an early metal's d and 0.7 for a metal's p."}, "notes": ["Our DFT code projects the states on free atoms' orbitals, made orthogonal by Löwdin's method, and our own script averages over energy, so counts and shares are approximate.", "A shell's centre is the mean energy of the middle 80% of its filled states, over all its element's atoms, and its marks are the means around their 10% and 90% points. Its count includes its share of the bonds, so a formally empty shell has one too.", "Energies are from the Fermi level, and states are counted down to −12 eV, or −17 for Ga 4s, Ga 4p, Sn 5s and Sn 5p. A shell may have gaps between its marks, so its centre is a mean and needn't be a level. Weight in a distant band can pull a mark far out, and the centre too.", "Densities of states are of both spins, and are converged to about 5%, except beside narrow peaks and in dips. Those at the Fermi level are averaged over about 0.1 eV, so beside a steep edge they take in its tail.", "The rest of the states lies in shells that aren't named, such as most elements' outer s, or in no orbital, as between the atoms. Most metals' empty p shells aren't projected on, so their neighbours' counts and shares take in part of that weight.", "These states are calculated without spin–orbit coupling, which would split Sn 5p."], "values": {"filled_shells": {"Ni 3d": {"electrons_per_atom": 8.9, "centre_eV": -1.84, "lower_mark_eV": -3.5, "upper_mark_eV": -0.7}, "Ga 4s": {"electrons_per_atom": 1.3, "centre_eV": -7.4, "lower_mark_eV": -10.0, "upper_mark_eV": -3.5}, "Ga 4p": {"electrons_per_atom": 2.5, "centre_eV": -4.14, "lower_mark_eV": -8.1, "upper_mark_eV": -1.6}, "Sn 5s": {"electrons_per_atom": 1.4, "centre_eV": -8.6, "lower_mark_eV": -10.9, "upper_mark_eV": -3.9}, "Sn 5p": {"electrons_per_atom": 3.0, "centre_eV": -4.42, "lower_mark_eV": -7.8, "upper_mark_eV": -1.6}}, "states_at_the_fermi_level_per_eV_per_atom": 0.34, "mean_states_per_eV_per_atom_in_ranges_from_the_fermi_level": {"−1.5 to 0 eV": 1.82, "−0.3 to 0 eV": 0.66, "0 to 0.3 eV": 0.31, "0 to 1.5 eV": 0.36}, "shares_at_the_fermi_level_percent": {"Ni 3d": 74, "Sn 5p": 10, "Ga 4p": 7, "Ga 4s": 2, "Sn 5s": 1, "the rest": 6}, "states_at_the_fermi_level_per_eV_per_atom_of_its_element": {"Ni 3d": 0.38, "Ga 4s": 0.034, "Ga 4p": 0.14, "Sn 5s": 0.021, "Sn 5p": 0.21}}, "structure": {"cell": {"a": 3.838, "b": 7.592, "c": 5.146}, "sites": [["Ni", "2a", 0, 0.0196, 0], ["Ni", "2a", 0, 0.3341, 0.448], ["Ni", "2b", 0.5, 0.1943, 0.7573], ["Ni", "2b", 0.5, 0.4807, 0.1537], ["Ga", "2a", 0, 0.355, 0.911], ["Sn", "2b", 0.5, 0.15, 0.2691]], "relaxed_in": "r²SCAN", "starting_structure": "a guess, made by putting other elements into a structure that a learned potential had relaxed, and scaling its cell"}, "ground_state": {"method": "r²SCAN", "program": "our DFT code", "energy_above_hull_meV_per_atom": 61, "magnetic_order": "none"}, "notes_on_the_results": {"notes": ["Within 1.5 eV of the Fermi level the density of states, per eV and atom and averaged over about 0.1 eV, is highest (3.06) at −1.25 eV. It stays above half of that from −1.73 to −0.78 eV, which reaches beyond those 1.5 eV. Within 1.5 eV of the Fermi level it is lowest (0.30) at +0.10 eV."]}, "run_times": {"this_property": ["Our DFT code, r²SCAN single point with density of states (12 atoms, 315 k-points, 1,989-point k-mesh for the density of states): 50 s on 16 vCPUs (AMD EPYC)."]}}